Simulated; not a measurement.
{"title": "A molecule breaks one of a surface atom's bonds (the etchant: HI; the proton's relay: none; the surface: Si(110), with one H on each top Si atom; the site: 1; the bond: to *Si (a back bond); the atom's end groups: I₃; the atom's bonds to the solid: 1; the earlier steps: 2 × HI)", "sort": "a molecule breaks one of a surface atom's bonds", "series": [{"series": "A molecule breaks one of a surface atom's bonds (the proton's relay: none; the surface: Si(110), with one H on each top Si atom; the site: 1; the bond: to *Si (a back bond); the atom's end groups: I₃; the atom's bonds to the solid: 1; the earlier steps: 2 × HI)", "what_changes": "the etchant", "here": "HI"}, {"series": "A molecule breaks one of a surface atom's bonds (the etchant: HI; the proton's relay: none; the atom's end groups: I₃; the atom's bonds to the solid: 1; the earlier steps: 2 × HI; the kind of bond: one to the solid)", "what_changes": "the surface and its site", "here": "Si(110), with one H on each top Si atom; site 1; (*Si)SiI₃; bond to *Si (a back bond)"}, {"series": "A molecule breaks one of a surface atom's bonds (the etchant: HI; the proton's relay: none; the surface: Si(110), with one H on each top Si atom; the site: 1; the atom's end groups at first: I; the kind of bond: one to the solid; the earlier steps' gas: HI)", "what_changes": "the number of earlier steps on that atom, and where an atom has unlike bonds the one that breaks", "here": "2, (*Si)SiI₃, bond to *Si (a back bond)"}, {"series": "A molecule breaks one of a surface atom's bonds (the etchant: HX; the proton's relay: none; the surface: Si(110), with one H on each top Si atom; the site: 1; the bond: to *Si (a back bond); the atom's end groups: X₃; the atom's bonds to the solid: 1; the earlier steps: 2 × HX)", "what_changes": "the halogen X", "here": "I"}], "method": "The structures were to be converged with r²SCAN+rVV10 on a slab, in VASP 6.6.1, after any search for them with a learned potential.", "no_result": "The step wasn't searched, since the product of the earlier step (*Si)(*SiH)SiI₂ + HI(g) → (*Si)SiI₃ + *SiH₂ rearranged as it relaxed. ", "run_times": ["r²SCAN+rVV10 relaxation in VASP, with the learned potential PET-MAD choosing the steps (84 atoms): 500 s on 16 vCPUs (AMD EPYC).", "r²SCAN+rVV10 single point in VASP, after a rough start in RPBE, 7 runs (84 to 88 atoms): 209 to 348 s each on 32 vCPUs (AMD EPYC, Intel Xeon).", "search for the lowest product with the learned potential PET-MAD and D3(BJ), 3 runs (86 to 88 atoms): 161 to 508 s each on 16 vCPUs (AMD EPYC).", "r²SCAN+rVV10 relaxation in VASP, with the learned potential PET-MAD choosing the steps, 6 runs (84 to 88 atoms): 265 to 1,036 s each on 32 vCPUs (AMD EPYC, Intel Xeon).", "r²SCAN+rVV10 relaxation of a molecule in VASP, with the learned potential PET-MAD choosing the steps (2 atoms): 52 s on 8 vCPUs (AMD EPYC).", "r²SCAN+rVV10 single point of a molecule in VASP, after a rough start in RPBE (2 atoms): 125 s on 8 vCPUs (AMD EPYC)."]}